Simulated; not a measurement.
{"film": "amorphous Sn–Zn oxide (Sn:Zn = 2:1)", "defect": "one H in an oxygen vacancy", "series": "Single H atoms in oxygen vacancies in amorphous Sn–Zn oxide (Sn:Zn = 2:1), from site to site", "method": "Plane-wave PAW DFT in our DFT code, at the one k-point (¼, ¼, ¼) and at the film's own fixed lattice. r²SCAN found the structures, with the middle of a smooth cutoff at 330 eV in the searches and then at 540 eV. HSE06, DD-PBE0 and HISS are single points at those structures, at 510 eV. DD-PBE0 has 1/ε∞ = 0.261 of exact exchange, by the film's calculated ε∞, and HISS is a double range-separated hybrid. An even number of electrons was relaxed without spin, and then tested for a lower magnetic state in r²SCAN, but in the hybrids only at saddles with a narrow gap. \"HSE06, relaxed\" is no single point, but has each structure converged again in HSE06. At each charge DFT relaxed starting structures about the site, and for a full shell that stayed there a learned potential proposed more. The lowest form at the site was taken, which needn't be the lowest in the cell. Where hops were searched, it then settled, step by step, into any lower minimum that it reaches with its electrons kept, either over less than 0.2 eV or, if that minimum is no hop away, by a way no higher than its lowest hop. Values are for the settled form unless they say otherwise. Only forms with the H on metal were searched, and a hydroxyl beside trapped electrons may lie lower, as one did by 1.1 eV in r²SCAN in a cell of amorphous SnO₂. Further electrons count as the defect's if a metal within 4.2 Å of the H has a good share of them, so their trap may be a new bond beside it. Some starts at −1 moved metals, an O or the H by 1 to 3 Å to make room for one, and how fast such a form arises is unknown. The learned potential followed up only the first round of those starts, and only where that gave a new or lower form. A hop moves an O or H by over 1.5 Å to another site, or changes what an H is bonded to. It keeps any trapped electrons at every minimum and saddle on its way, and in r²SCAN has a barrier back of at least 0.15 eV. Its barrier is r²SCAN's highest saddle over the start, with no zero-point energy or correction for images. Where it has several, those within 0.1 eV of that one were tested too, and some lower ones, as where its prefactor is large. Its rate adds the waiting time over any of them that lengthens the wait by a quarter or more in some method. An untested one may still be the slowest. A rate is along that one way, and counts no time in any minimum but the start. A hop's end may fall further. A single hop may be undone, so these aren't the activation energies of diffusion. Climbing-image nudged elastic bands (NEBs) ran towards the likeliest neighbouring minima. A saddle was sought at each hump, and any that converged was relaxed down both sides, until saddles, or NEBs with no hump, joined the two ends, or a few rounds had run. The lowest hops found are given, with each sort of end in turn. Rates are from harmonic transition-state theory with quantum modes and no thermal expansion, times Skodje and Truhlar's tunnelling factor for a parabolic barrier. A prefactor is one saddle's rate divided by exp(−barrier/kT), so it includes the zero-point energy, which the barrier leaves out. Every method's rate has r²SCAN's prefactor, in which any other mode within 15 cm⁻¹ of zero counts as 15. The modes are the whole cell's, at the lower cutoff. Structures and charges are r²SCAN's. A metal counts as bonded to O and to H within 2.6 and 2.35 Å for Sn and 2.5 and 2.25 Å for Zn. A bond to O is broken or made if it passes that by 0.15 Å on both sides. Coordinates are in Å from the O, the vacant site, the H or the middle of two H.", "film's_making": "The film is modelled by 6 cubic and periodic cells of 152 atoms, with no surface and no hydrogen of their own. They're fully oxidised (Sn at +4, Zn at +2), so no cation dopes them, and they have no carriers. A learned potential cooled each from a melt, at 30 K/ps from 1,900 to 700 K, at no pressure. Its cations began mixed at random, and cells so small can't show whether they would separate. r²SCAN relaxed the cells to zero pressure, though a cube keeps a shear stress, mostly of 1 to 2 GPa, and aged them: it put a vacancy (neutral, and +2) or a proton at each O, or a hydride beside each metal atom, relaxed, undid that and relaxed again, and kept forms that were over 0.04 eV lower with no O–O or metal–metal bond. A wider search can still find lower ones. A sputtered or ALD film isn't made so, and its structure may differ.", "known_errors": "A random sample of defects was repeated, across some tens of amorphous oxides of In or Sn with various other cations. At the same structures, 55 r²SCAN barriers differed in VASP by 0.04 eV (root mean square; 5% of their mean). Against the RPA at the same structures, 227 barriers differed by 14% of their mean in r²SCAN, 8% in HSE06, 7% in DD-PBE0 and 18% in HISS (root mean squares). On average r²SCAN's were 7% lower, and HISS's 7% higher. The following tests are of the same methods in amorphous In–Ga–Zn oxides, and not in this film. At 34 sites r²SCAN's search was repeated with twice the effort and another seed. Of their 50 lowest barriers, 37 stayed within 0.05 eV. The rest moved by a median of 24%, and three several-fold, mostly as the defect began in another form. At the full cutoff and with opposite finite differences, 12 hops' r²SCAN prefactors moved by 0.08 of a decade (root mean square; 20%), but the harmonic approximation itself wasn't tested. Converged again in cells eight times as large, in r²SCAN at the lower cutoff, 61 barriers moved by 0.10 eV (root mean square; 12% of their mean), and most where the defect rearranges the film widely. Nine more had saddles whose filled level lay over r²SCAN's conduction edge or within 0.3 eV of it, and at least four of those ionised. Even with their electrons kept at the defect, the nine fell by 25% on average (17% in HSE06 at those structures), and two by over 75%.", "lab_check": "Nothing that this method gives for defects in this film has been checked against measurements. Against six measured amorphous oxides with Sn or Mg, HSE06's gaps were on average 31% too narrow, and HISS's and DD-PBE0's 12 and 15% off (root mean squares). What follows is of the same method in oxides of In, Ga and Zn alone. We found no measured barrier or rate that is known to be this defect's, so these values are unchecked. Models of films' anneals and transistors' drift that were built on like calculations have missed their tests against measurements.", "cell": {"atoms": "Sn38 Zn19 O95", "side_Å": 12.4, "film's_density_g/cm³": 6.33}, "site": "cell 5, site 150 (Sn3), an O that was chosen at random, apart from its cell's others", "charges": [{"charge": "+1", "start": {"vacant_O_site_in_the_perfect_film": {"its_metals_(and_how_many_O_each_has)": "Sn at 2.03 Å (6 O), Sn at 2.10 Å (6 O), Sn at 2.20 Å (7 O)", "Bader_charge_e": -1.28, "electron's_potential_energy_over_the_mean_at_O_eV": 0.12}, "hydrogen_is": "H on metal", "hydrogen": [{"nearest_O_Å": 2.549, "its_metals": "Sn at 1.76 Å (5 O), Sn at 2.31 Å (5 O)", "Bader_charge_e": -0.4}]}, "search": "36 relaxations at neighbouring places, 21 NEBs and 22 saddles", "hops": [{"hop": "from H on metal to a hydroxyl", "saddles_on_the_way": 1, "H_moves_Å": [1.96], "film's_change": {"furthest_move": "O by 0.41 Å", "bonds_made": "1 Sn–O"}, "saddle": {"its_unstable_mode_moves_most": "H", "hydrogen": [{"nearest_O_Å": 1.44, "next_O_Å": 2.63, "between_those_O_Å": 3.02, "nearest_O's_metals": "Sn at 2.05 Å (6 O), Zn at 2.16 Å (5 O), Sn at 2.17 Å (6 O)", "its_metals": "Sn at 1.82 Å (5 O)", "Bader_charge_e": 0.01}], "atoms_within_3.5_Å_of_the_moving_H_xyz": "H 0.00 0.00 0.00; O 0.40 -0.07 1.38; Sn -0.28 -0.89 -1.57; O -0.11 -2.62 -0.16; Sn -1.41 0.49 2.18; O 1.98 -0.96 -1.63; Zn 0.24 -2.18 1.77; O 1.96 2.01 0.41; O 1.02 1.85 -1.93; O -0.67 2.42 1.38; Sn 0.10 2.84 -0.48; O -2.94 0.14 0.82; Sn 1.38 1.63 2.31; O -2.30 -1.41 -1.70; Sn 3.03 0.91 -1.18; Zn 2.17 -2.60 -0.63", "imaginary_wavenumber_cm⁻¹": 906}, "end": {"hydrogen_is": "a hydroxyl", "hydrogen": [{"nearest_O_Å": 0.982, "next_O_Å": 2.53, "between_those_O_Å": 2.8, "nearest_O's_metals": "Sn at 2.15 Å (6 O), Sn at 2.23 Å (6 O), Zn at 2.27 Å (5 O)", "Bader_charge_e": 0.53}], "trapped_electrons": {"of_the_highest_filled_level": "Sn with 5 O has 28% (and gains 0.99 e)"}}, "end_over_the_start_eV": {"r²SCAN": 0.0, "HSE06": -0.06, "DD-PBE0": -0.03, "HISS": 0.14, "HSE06, relaxed": -0.07}, "barrier_eV": {"r²SCAN": 0.61, "HSE06": 0.63, "DD-PBE0": 0.65, "HISS": 0.81, "HSE06, relaxed": 0.64}, "barrier's_range_across_methods": {"eV": 0.2, "percent_of_their_mean": 30}, "zero-point_change_eV": -0.06, "rates": {"100 °C": {"prefactor_THz": 75.0, "log10_of_the_rate_per_second": {"r²SCAN": 5.7, "HSE06": 5.4, "DD-PBE0": 5.1, "HISS": 2.9, "HSE06, relaxed": 5.3}, "range_in_decades": 2.7, "H's_rate_over_D's": 2.2}, "250 °C": {"prefactor_THz": 42.0, "log10_of_the_rate_per_second": {"r²SCAN": 7.8, "HSE06": 7.6, "DD-PBE0": 7.4, "HISS": 5.8, "HSE06, relaxed": 7.5}, "range_in_decades": 1.9, "H's_rate_over_D's": 1.7}, "400 °C": {"prefactor_THz": 33.0, "log10_of_the_rate_per_second": {"r²SCAN": 9.0, "HSE06": 8.8, "DD-PBE0": 8.7, "HISS": 7.5, "HSE06, relaxed": 8.8}, "range_in_decades": 1.5, "H's_rate_over_D's": 1.6}}}, {"hop": "from H on metal to a hydroxyl", "saddles_on_the_way": 1, "H_moves_Å": [2.39], "film's_change": {"furthest_move": "O by 0.87 Å", "move_over_0.5_Å": "1 O", "bonds_broken": "1 Sn–O", "bonds_made": "1 Sn–O"}, "saddle": {"its_unstable_mode_moves_most": "H", "hydrogen": [{"nearest_O_Å": 1.425, "next_O_Å": 2.38, "between_those_O_Å": 2.73, "nearest_O's_metals": "Sn at 1.99 Å (5 O), Sn at 2.16 Å (6 O)", "its_metals": "Sn at 1.79 Å (5 O)", "Bader_charge_e": 0.04}], "atoms_within_3.5_Å_of_the_moving_H_xyz": "H 0.00 0.00 0.00; O 0.74 1.08 -0.56; Sn -0.34 -1.76 -0.11; Sn 0.01 2.15 0.96; O -0.18 -0.89 -2.20; O 1.96 -1.75 -0.17; O 1.91 1.21 1.75; O 0.38 -0.85 2.77; Sn 1.25 0.60 -2.60; Sn 3.04 0.07 0.27; O -2.45 1.01 -1.85; O -2.35 -2.24 -0.29; O -1.69 2.83 0.27; O -0.73 1.67 2.79; O 2.97 -0.15 -1.84", "imaginary_wavenumber_cm⁻¹": 1006}, "end": {"hydrogen_is": "a hydroxyl", "hydrogen": [{"nearest_O_Å": 1.032, "next_O_Å": 1.57, "between_those_O_Å": 2.6, "nearest_O's_metals": "Sn at 2.01 Å (5 O), Sn at 2.24 Å (6 O)", "Bader_charge_e": 0.63}], "trapped_electrons": {"of_the_highest_filled_level": "Sn with 5 O has 30% (and gains 0.91 e)"}}, "end_over_the_start_eV": {"r²SCAN": -0.08, "HSE06": -0.08, "DD-PBE0": -0.03, "HISS": 0.25, "HSE06, relaxed": -0.11}, "barrier_eV": {"r²SCAN": 0.97, "HSE06": 0.99, "DD-PBE0": 1.01, "HISS": 1.17, "HSE06, relaxed": 1.0}, "barrier's_range_across_methods": {"eV": 0.2, "percent_of_their_mean": 19}, "zero-point_change_eV": -0.05, "rates": {"100 °C": {"prefactor_THz": 99.0, "log10_of_the_rate_per_second": {"r²SCAN": 0.9, "HSE06": 0.6, "DD-PBE0": 0.3, "HISS": -1.8, "HSE06, relaxed": 0.5}, "range_in_decades": 2.7, "H's_rate_over_D's": 2.4}, "250 °C": {"prefactor_THz": 54.0, "log10_of_the_rate_per_second": {"r²SCAN": 4.4, "HSE06": 4.2, "DD-PBE0": 4.0, "HISS": 2.4, "HSE06, relaxed": 4.1}, "range_in_decades": 1.9, "H's_rate_over_D's": 1.8}, "400 °C": {"prefactor_THz": 43.0, "log10_of_the_rate_per_second": {"r²SCAN": 6.4, "HSE06": 6.2, "DD-PBE0": 6.0, "HISS": 4.9, "HSE06, relaxed": 6.2}, "range_in_decades": 1.5, "H's_rate_over_D's": 1.6}}, "notes": ["At the end, in r²SCAN, the highest filled level lies over the conduction edge or within 0.3 eV of it, so in a larger cell the band may take its electrons."]}, {"hop": "from H on metal to a hydroxyl", "saddles_on_the_way": 1, "H_moves_Å": [2.31], "film's_change": {"furthest_move": "O by 0.30 Å", "bonds_made": "1 Sn–O"}, "saddle": {"its_unstable_mode_moves_most": "H", "hydrogen": [{"nearest_O_Å": 1.529, "its_metals": "Sn at 2.01 Å (5 O)", "Bader_charge_e": 0.05}], "atoms_within_3.5_Å_of_the_moving_H_xyz": "H 0.00 0.00 0.00; O -0.69 0.75 -1.14; Sn 1.00 -1.71 0.34; O 1.32 -1.07 -1.72; O 2.46 0.93 -0.10; O -0.98 -2.47 0.22; Sn 1.49 1.83 1.39; O -0.19 2.65 0.77; Sn -0.29 -0.37 -2.84; Sn -1.13 2.73 -1.14; O -1.57 -0.84 2.70; O -1.44 -2.01 -2.41; Sn 2.74 0.44 -2.14", "imaginary_wavenumber_cm⁻¹": 1330}, "end": {"hydrogen_is": "a hydroxyl", "hydrogen": [{"nearest_O_Å": 0.969, "next_O_Å": 2.42, "between_those_O_Å": 2.78, "nearest_O's_metals": "Sn at 2.06 Å (6 O), Sn at 2.14 Å (6 O)", "Bader_charge_e": 0.59}], "trapped_electrons": {"of_the_highest_filled_level": "Sn with 5 O has 26% (and gains 0.82 e)"}}, "end_over_the_start_eV": {"r²SCAN": -0.33, "HSE06": -0.27, "DD-PBE0": -0.22, "HISS": 0.09, "HSE06, relaxed": -0.31}, "barrier_eV": {"r²SCAN": 1.18, "HSE06": 1.3, "DD-PBE0": 1.33, "HISS": 1.62, "HSE06, relaxed": 1.3}, "barrier's_range_across_methods": {"eV": 0.44, "percent_of_their_mean": 33}, "zero-point_change_eV": -0.1, "rates": {"100 °C": {"prefactor_THz": 550.0, "log10_of_the_rate_per_second": {"r²SCAN": -1.1, "HSE06": -2.8, "DD-PBE0": -3.2, "HISS": -7.1, "HSE06, relaxed": -2.8}, "range_in_decades": 5.9, "H's_rate_over_D's": 4.7}, "250 °C": {"prefactor_THz": 130.0, "log10_of_the_rate_per_second": {"r²SCAN": 2.8, "HSE06": 1.6, "DD-PBE0": 1.3, "HISS": -1.5, "HSE06, relaxed": 1.6}, "range_in_decades": 4.2, "H's_rate_over_D's": 2.3}, "400 °C": {"prefactor_THz": 79.0, "log10_of_the_rate_per_second": {"r²SCAN": 5.1, "HSE06": 4.2, "DD-PBE0": 3.9, "HISS": 1.8, "HSE06, relaxed": 4.2}, "range_in_decades": 3.3, "H's_rate_over_D's": 1.9}}, "notes": ["At the end, in r²SCAN, the highest filled level lies over the conduction edge or within 0.3 eV of it, so in a larger cell the band may take its electrons."]}]}], "note_on_the_runs": "A run of rough relaxations has up to four, with the time of all and the steps of the longest.", "run_times": ["rough r²SCAN relaxations of a search, in our DFT code, 9 runs (152 atoms): 440 to 1,054 s each on 4 vCPUs (AMD EPYC, AMD EPYC 9755, Intel Xeon).", "rough r²SCAN bands, with their saddles and descents, in our DFT code, 21 runs (152 atoms): 499 to 5,446 s each on 4 vCPUs (AMD EPYC, AMD EPYC 9755, Intel Xeon).", "r²SCAN saddle search and single point, in our DFT code, 3 runs (152 atoms): 230 to 237 s each on 8 vCPUs (AMD EPYC 9755).", "single points in HSE06, DD-PBE0, HISS, with the search for lower states, in our DFT code, 6 runs (152 atoms): 35 to 46 s each on one H100.", "HSE06 saddle search and single point, in our DFT code, 3 runs (152 atoms): 26 to 31 s each on one H100.", "r²SCAN relaxation and single point, in our DFT code, 3 runs (152 atoms): 250 to 366 s each on 8 vCPUs (AMD EPYC 9755, Intel Xeon).", "HSE06 relaxation and single point, in our DFT code, 3 runs (152 atoms): 21 to 23 s each on one H100.", "the whole cell's rough r²SCAN force constants, by finite differences, in our DFT code, 4 runs (152 atoms): 129 to 140 s each on one H100."]}